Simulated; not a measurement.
{"series": "Adsorption of CO on bixbyite In₂O₃(111)", "what_changes": "how the surface is ended", "about": "These values are gathered from the members' own records, and the series may have further members that aren't given here. A pair of members is compared in the methods that have both. The methods disagree on it if two put it in opposite orders, each by more than any stated margin, and it's otherwise too close to tell if one is within that margin. Signs are counted likewise. A percentage is null where the mean size is within the margin. Agreement between methods doesn't show that they're right.", "quantities": [{"quantity": "adsorption energy, in eV", "methods_and_checks": ["Plane-wave PAW DFT, with one adsorbate in a periodic slab's cell. A learned potential proposed the poses, r²SCAN+rVV10 relaxed the best, and the other functionals took its lowest structure, which they relaxed again on metals and left as it was elsewhere, so another form may be lower in them. Each value is for the lowest structure found in which the adsorbate stays whole, counted from the clean slab and the free adsorbate, and is negative for binding. A member that reacted in every start, or in effect in its lowest structure, is missing. Reactions weren't searched for and no barrier was calculated, so a member with no remark on a lower product may be only metastable too. Members can also differ in their cell, as each one's coverage shows, and unlike surfaces in their slab's thickness and in how fully they're ended."], "members": [{"member": "fluorinated bixbyite In₂O₃(111), with 3.4 bridging F per nm²", "note": "0.6 per nm²; C bonded to the surface's O at 1.30 Å, with 1 In–O bond of the slab opened; its class is unchecked against measurements", "r²SCAN+rVV10": -0.52, "rev-vdW-DF2": -0.26, "RPBE-D3": 0.14, "HSE06-D3": -0.48, "ωB97M-V": -0.15}, {"member": "fluorinated bixbyite In₂O₃(111), with 10.1 F per nm²", "note": "0.6 per nm²; C bonded to the surface's In at 2.47 Å; its class is unchecked against measurements", "r²SCAN+rVV10": -0.59, "rev-vdW-DF2": -0.47, "RPBE-D3": -0.35, "HSE06-D3": -0.54, "ωB97M-V": -0.54}, {"member": "hydroxylated bixbyite In₂O₃(111), with 3.4 bridging OH per nm²", "note": "0.6 per nm²; C bonded to the surface's O at 1.31 Å, with 1 In–O bond of the slab opened; on a denser k-mesh than usual; the search also met a lower product of a reaction, at -0.55 eV in r²SCAN+rVV10; its class is unchecked against measurements", "r²SCAN+rVV10": -0.51, "rev-vdW-DF2": -0.23, "RPBE-D3": 0.15}], "agreement": {"margin": 0.05, "all methods": {"on_each_member's_sign": {"agree": 1, "disagree": 2}, "on_each_pair's_order": {"agree": 2, "disagree": 0, "too_close_to_tell": 1}}, "rev-vdW-DF2 against r²SCAN+rVV10": {"on_each_member's_sign": {"agree": 3, "disagree": 0}, "on_each_pair's_order": {"agree": 2, "disagree": 0, "too_close_to_tell": 1}, "mean_difference": 0.22, "mean_absolute_difference_as_percent_of_the_mean_size": 40.7, "mean_absolute_difference_in_changes_between_members_as_percent_of_their_mean_size": 200.0}, "RPBE-D3 against r²SCAN+rVV10": {"on_each_member's_sign": {"agree": 1, "disagree": 2}, "on_each_pair's_order": {"agree": 2, "disagree": 0, "too_close_to_tell": 1}, "mean_difference": 0.52, "mean_absolute_difference_as_percent_of_the_mean_size": 96.3, "mean_absolute_difference_in_changes_between_members_as_percent_of_their_mean_size": 525.0}, "HSE06-D3 against r²SCAN+rVV10": {"on_each_member's_sign": {"agree": 2, "disagree": 0}, "on_each_pair's_order": {"agree": 1, "disagree": 0}, "mean_difference": 0.045, "mean_absolute_difference_as_percent_of_the_mean_size": 8.1, "mean_absolute_difference_in_changes_between_members_as_percent_of_their_mean_size": 14.3}, "ωB97M-V against r²SCAN+rVV10": {"on_each_member's_sign": {"agree": 2, "disagree": 0}, "on_each_pair's_order": {"agree": 1, "disagree": 0}, "mean_difference": 0.21, "mean_absolute_difference_as_percent_of_the_mean_size": 37.8, "mean_absolute_difference_in_changes_between_members_as_percent_of_their_mean_size": 457.1}}}]}